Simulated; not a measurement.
{"series": "Tensile strength of the Σ9 (221)[1-10] symmetric tilt boundary of Au (fcc) with guests, at 2.0 atoms per nm²", "what_changes": "the guest", "about": "These values are gathered from the members' own records, and the series may have further members that aren't given here. A pair of members is compared in the methods that have both. The methods disagree on it if two put it in opposite orders, each by more than any stated margin, and it's otherwise too close to tell if one is within that margin. Signs are counted likewise. A percentage is null where the mean size is within the margin. Agreement between methods doesn't show that they're right.", "quantities": [{"quantity": "the ideal tensile strength, in GPa", "methods_and_checks": ["Plane-wave PAW DFT in VASP 6.6.1 (our patched build, which its runs name), at 0 K, without vibrations or spin–orbit coupling. A periodic bicrystal is stretched along its boundaries' normal, with its width held at the bulk's and no shear strain, and its atoms are relaxed at each step. The strength is the highest normal stress on that path. r²SCAN, PBEsol and RPBE each have a path of their own, on their own lattice and with their own random shaking. The cell is too small for a crack or a dislocation to start locally, so this is an ideal strength, far above a real one. In our tests, other shaking and a finer k-mesh changed 15 strengths of six boundaries by a median 2%, but one by over 10% (Cu with Bi), and moved Cu's stresses before the peak by up to 9% of its strength, and Al's by about 5%. Merely rerunning an Ir boundary that rearranges changed its strength by up to 12%. Doubling the cell's narrow side lowered the strength of Mo's Σ5 (310) by 11%, and made the Σ3 (111) of Mo and W give way sooner too, but didn't change that of NiAl's Σ5 (310). A second code, our DFT code, with the unstretched cell's height and shear relaxed, gave seven r²SCAN strengths from 5% lower to 0.5% higher. This sort passed its lab check, of the sign of a guest's effect in metals, but with no margin. By the median of two or three boundaries, r²SCAN had the right sign for 36 of 37 pairs of guest and metal that mechanical tests find embrittled, and for 4 of 6 that they find strengthened. Three of those six changes are within 2% of zero, and it wrongly has Th weaken Ir by about 30%. Two more pairs had too few values. Most of the measurements are loose, and the strengths' sizes are unchecked."], "members": [{"member": "Sn in place of Au", "r²SCAN": 8.1, "PBEsol": 10.2, "RPBE": 5.7}, {"member": "Tl in place of Au", "note": "At its highest point in RPBE the fixed cell also bears a shear stress, of up to 6% of its strength, so grains that were free to slide might give another value. In r²SCAN, the boundary with Tl has a step that didn't converge, so its highest stress is less sure. In r²SCAN, the boundary with Tl gave way in part before its highest stress, so that is a rearranged structure's, and may depend much on the steps and the shaking. In RPBE, the boundary with Tl left its starting form before its highest stress, as neighbours slid by over 1 Å, so that is a rearranged structure's.", "r²SCAN": 7.0, "PBEsol": 10.9, "RPBE": 4.5}, {"member": "Pb in place of Au", "note": "In r²SCAN, the boundary with Pb left its starting form before its highest stress, as neighbours slid by over 1 Å, so that is a rearranged structure's. In PBEsol and RPBE, the boundary with Pb gave way in part before its highest stress, so that is a rearranged structure's, and may depend much on the steps and the shaking.", "r²SCAN": 8.0, "PBEsol": 9.8, "RPBE": 4.6}, {"member": "Bi in place of Au", "note": "At its highest point in r²SCAN the fixed cell also bears a shear stress, of up to 9% of its strength, so grains that were free to slide might give another value. In r²SCAN, the boundary with Bi has a step that didn't converge, so its highest stress is less sure. In r²SCAN and RPBE, the boundary with Bi gave way in part before its highest stress, so that is a rearranged structure's, and may depend much on the steps and the shaking.", "r²SCAN": 7.3, "PBEsol": 9.7, "RPBE": 4.6}], "agreement": {"margin": 0.5, "all methods": {"on_each_member's_sign": {"agree": 4, "disagree": 0}, "on_each_pair's_order": {"agree": 0, "disagree": 2, "too_close_to_tell": 4}}, "PBEsol against r²SCAN": {"on_each_member's_sign": {"agree": 4, "disagree": 0}, "on_each_pair's_order": {"agree": 0, "disagree": 2, "too_close_to_tell": 4}, "mean_difference": 2.55, "mean_absolute_difference_as_percent_of_the_mean_size": 33.6, "mean_absolute_difference_in_changes_between_members_as_percent_of_their_mean_size": 165.0}, "RPBE against r²SCAN": {"on_each_member's_sign": {"agree": 4, "disagree": 0}, "on_each_pair's_order": {"agree": 2, "disagree": 0, "too_close_to_tell": 4}, "mean_difference": -2.75, "mean_absolute_difference_as_percent_of_the_mean_size": 36.2, "mean_absolute_difference_in_changes_between_members_as_percent_of_their_mean_size": 80.0}}}, {"quantity": "its change from that of the clean boundary, in per cent", "methods_and_checks": ["Plane-wave PAW DFT in VASP 6.6.1 (our patched build, which its runs name), at 0 K, without vibrations or spin–orbit coupling. A periodic bicrystal is stretched along its boundaries' normal, with its width held at the bulk's and no shear strain, and its atoms are relaxed at each step. The strength is the highest normal stress on that path. r²SCAN, PBEsol and RPBE each have a path of their own, on their own lattice and with their own random shaking. The cell is too small for a crack or a dislocation to start locally, so this is an ideal strength, far above a real one. In our tests, other shaking and a finer k-mesh changed 15 strengths of six boundaries by a median 2%, but one by over 10% (Cu with Bi), and moved Cu's stresses before the peak by up to 9% of its strength, and Al's by about 5%. Merely rerunning an Ir boundary that rearranges changed its strength by up to 12%. Doubling the cell's narrow side lowered the strength of Mo's Σ5 (310) by 11%, and made the Σ3 (111) of Mo and W give way sooner too, but didn't change that of NiAl's Σ5 (310). A second code, our DFT code, with the unstretched cell's height and shear relaxed, gave seven r²SCAN strengths from 5% lower to 0.5% higher. This sort passed its lab check, of the sign of a guest's effect in metals, but with no margin. By the median of two or three boundaries, r²SCAN had the right sign for 36 of 37 pairs of guest and metal that mechanical tests find embrittled, and for 4 of 6 that they find strengthened. Three of those six changes are within 2% of zero, and it wrongly has Th weaken Ir by about 30%. Two more pairs had too few values. Most of the measurements are loose, and the strengths' sizes are unchecked."], "members": [{"member": "Sn in place of Au", "r²SCAN": -2.5, "PBEsol": -27.0, "RPBE": 0.8}, {"member": "Tl in place of Au", "note": "At its highest point in RPBE the fixed cell also bears a shear stress, of up to 6% of its strength, so grains that were free to slide might give another value. In r²SCAN, the boundary with Tl has a step that didn't converge, so its highest stress is less sure. In r²SCAN, the boundary with Tl gave way in part before its highest stress, so that is a rearranged structure's, and may depend much on the steps and the shaking. In RPBE, the boundary with Tl left its starting form before its highest stress, as neighbours slid by over 1 Å, so that is a rearranged structure's.", "r²SCAN": -15.0, "PBEsol": -22.5, "RPBE": -20.2}, {"member": "Pb in place of Au", "note": "In r²SCAN, the boundary with Pb left its starting form before its highest stress, as neighbours slid by over 1 Å, so that is a rearranged structure's. In PBEsol and RPBE, the boundary with Pb gave way in part before its highest stress, so that is a rearranged structure's, and may depend much on the steps and the shaking.", "r²SCAN": -3.7, "PBEsol": -30.4, "RPBE": -18.0}, {"member": "Bi in place of Au", "note": "At its highest point in r²SCAN the fixed cell also bears a shear stress, of up to 9% of its strength, so grains that were free to slide might give another value. In r²SCAN, the boundary with Bi has a step that didn't converge, so its highest stress is less sure. In r²SCAN and RPBE, the boundary with Bi gave way in part before its highest stress, so that is a rearranged structure's, and may depend much on the steps and the shaking.", "r²SCAN": -12.0, "PBEsol": -30.7, "RPBE": -19.0}], "agreement": {"margin": 10.0, "all methods": {"on_each_member's_sign": {"agree": 2, "disagree": 0, "too_close_to_tell": 2}, "on_each_pair's_order": {"agree": 0, "disagree": 0, "too_close_to_tell": 6}}, "PBEsol against r²SCAN": {"on_each_member's_sign": {"agree": 2, "disagree": 0, "too_close_to_tell": 2}, "on_each_pair's_order": {"agree": 0, "disagree": 0, "too_close_to_tell": 6}, "mean_difference": -19.4, "mean_absolute_difference_as_percent_of_the_mean_size": null, "mean_absolute_difference_in_changes_between_members_as_percent_of_their_mean_size": null}, "RPBE against r²SCAN": {"on_each_member's_sign": {"agree": 2, "disagree": 0, "too_close_to_tell": 2}, "on_each_pair's_order": {"agree": 1, "disagree": 0, "too_close_to_tell": 5}, "mean_difference": -5.8, "mean_absolute_difference_as_percent_of_the_mean_size": null, "mean_absolute_difference_in_changes_between_members_as_percent_of_their_mean_size": null}}}]}